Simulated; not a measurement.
{"material": "F-43m GaN(110) on I4₁/amd HfSiO₄(101)", "family": "junctions of semiconductors and insulators", "design": {"substrate": "HfSiO4", "film": "GaN F-43m", "fit": 1}, "method": "One abrupt interface between two stoichiometric slabs in vacuum, at 0 K, with the film strained to the substrate. Indices are on the axes of each space group's standard setting. Each crystal was relaxed beforehand in r²SCAN+rVV10 in VASP. The learned potential PET-MAD ranked its faces and endings, and with D3 chose the arrangement, and but for magnetic metals and some other magnets set the film's thinning and inner displacements and each slab's far face, which DFT holds as they are. r²SCAN+rVV10 in our DFT code (PAW, 480 eV, dipole correction) relaxed up to 6 Å on each side of the interface, and the same atoms of each slab alone, for up to three pairs of endings. The values are those of the pair with the highest work of separation less the cost of its two cuts, which is the potential's less what the bare slabs gain in DFT. Band edges are those of the unstrained bulk crystals in HSE06, plus any spin–orbit shift from r²SCAN in VASP, lined up by the atoms' potentials in each slab's middle, and followed to the interface along any field there.", "check_against_measurements": {"summary": "The valence offsets were compared with published measurements on 103 pairs, whatever face was measured, and the conduction offsets on 40, many of them derived from measured gaps. They were 0.91 and 0.93 eV off (root mean square). Half of the valence offsets were within 0.38 eV, but 19 missed by over 1 eV, and the worst by 3.9 eV. Sorted afterwards, those with a face that is said to be made neutral by a partly filled plane, or with a warning of a field, did no better than predicting no change, and those with a gap of over 6 eV were about 1.2 eV off. The work and the dipole are unchecked. About a fifth of the library was added after this comparison: most of its magnets, ordered alloys and semimetals, every crystal of over 24 atoms, and those with Pr, Nd or a noble gas.", "properties": {"valence offset": {"bar": "missed, with a mean error in a change of 0.92 eV, against a bar of 0.35 and 1.76 for predicting no change", "least_change_taken_as_resolved": "0.95 eV"}, "conduction offset": {"bar": "missed, with a mean error in a change of 0.70 eV, against a bar of 0.35 and 1.42 for predicting no change", "least_change_taken_as_resolved": "0.95 eV"}}}, "known_limit": "Our DFT code often warns that a k-mesh, which is shifted off Γ, lacks the crystal's symmetry. For 107 bulk crystals with that warning, the HSE06 gaps were within 0.1 eV of VASP's. Its effect on the slabs is untested.", "warnings": ["Nothing tests how far the two crystals would react in time, or whether this interface could be grown. Other faces, endings or oxygen contents can give very different values."], "substrate": {"formula": "HfSiO4", "space_group": "I4_1/amd", "lattice_lengths_A": [6.557, 6.557, 5.963], "face": "(101)", "cells_in_the_ending": 1, "outer_planes_before_relaxing": "Hf, O₃ at 0.4 Å, SiO at 1.1 Å, SiO at 2.2 Å", "on_the_relaxed_bare_face": "each element's outermost atom lies at a depth of 0.0 Å for O, 0.2 Å for Hf and 0.8 Å for Si", "hse06_gap_eV": 7.29, "r2scan_rvv10_gap_without_spin_orbit_coupling_eV": 6.06, "spin_orbit_coupling_included": true, "bare_ionisation_energy_eV": 7.26, "bare_electron_affinity_eV": -0.03}, "film": {"formula": "GaN", "space_group": "F-43m", "lattice_lengths_A": [4.497, 4.497, 4.497], "face": "(110)", "cells_in_the_ending": 1, "outer_planes_before_relaxing": "GaN, GaN at 1.6 Å", "on_the_relaxed_bare_face": "each element's outermost atom lies at a depth of 0.0 Å for N and 0.2 Å for Ga", "note": "The lattice lengths are the unstrained crystal's, and the bare levels the strained film's.", "hse06_gap_eV": 3.0, "r2scan_rvv10_gap_without_spin_orbit_coupling_eV": 2.14, "spin_orbit_coupling_included": true, "bare_ionisation_energy_eV": 6.64, "bare_electron_affinity_eV": 3.63}, "fit": "2 cells of GaN(110) on 1 of HfSiO₄(101), with [1-12] along [1-1-1], in 29.1 Å² and 108 atoms; the film is strained by +3.1% and −1.5% in the plane and +0.3% along its normal", "values": {"valence_offset_eV": 2.19, "conduction_offset_eV": -2.1, "work_of_separation_J_per_m2": 1.64, "shortest_distance_across_A": 2.19, "interface_dipole_eV": 1.56, "alignment": "straddling (type I), with the lower conduction edge in GaN and the higher valence edge in GaN"}, "standard_errors": {}, "definitions": {"valence_offset_eV": "The film's valence edge less the substrate's.", "conduction_offset_eV": "The film's conduction edge less the substrate's.", "work_of_separation_J_per_m2": "The energy to part the interface into two relaxed slabs, with the film still strained.", "shortest_distance_across_A": "The shortest distance between an atom of the substrate and one of the film.", "interface_dipole_eV": "How far joining raises the film's levels against the substrate's, from where a common vacuum level puts them."}, "search": ["the learned potential PET-MAD, with D3's dispersion, relaxed 32 placings, and has a work of separation of 1.55 J/m² for this one", "HfSiO₄ ends, before relaxing and in one cell of its face, in Hf, O₃ at 0.4 Å, SiO at 1.1 Å, SiO at 2.2 Å", "GaN ends, before relaxing and in one cell of its face, in GaN, GaN at 1.6 Å"], "other_endings": [], "bonding": "shortest distance across 2.19 Å (Ga–O, the film's atom first); contacts within 1.17 times their covalent radii and 0.7 Å of both atoms' shortest: Ga–O 6.9 per nm² at 2.19 Å, N–Hf 3.4 per nm² at 2.22 Å", "structure": {"cell_A": [[5.512, 0.0, 0.0], [1.612, 5.271, 0.0], [0.0, 0.0, 53.76]], "symbols": "Hf O O O O Si Si O O O O Hf Hf O O O O Si Si O O O O Hf Hf O O O O Si Si O O O O Hf Hf O O O O Si Si O O O O Hf Hf O O O O Si Si O O O O Hf Ga N Ga N Ga N Ga N Ga N Ga N Ga N Ga N Ga N Ga N Ga N Ga N Ga N Ga N Ga N Ga N Ga N Ga N Ga N Ga N Ga N Ga N Ga N Ga N", "substrate_atoms": 60, "positions_from_the_learned_potential_A": [[4.5, 3.33, 7.09], [3.13, 4.77, 6.92], [5.48, 1.6, 6.92], [2.88, 2.13, 7.38], [6.06, 4.49, 7.74], [0.28, 0.2, 7.66], [2.95, 2.19, 8.96], [4.29, 3.17, 9.1], [0.4, 0.3, 9.34], [1.69, 2.77, 9.77], [3.14, 0.81, 9.77], [5.82, 4.31, 10.06], [1.39, 1.03, 11.13], [5.47, 2.54, 11.48], [4.03, 4.49, 11.48], [6.78, 5.02, 11.74], [2.86, 2.11, 12.23], [4.16, 3.08, 12.25], [6.92, 5.12, 13.35], [1.1, 0.81, 13.37], [4.3, 3.18, 13.86], [4.0, 0.39, 14.15], [1.55, 3.71, 14.15], [2.55, 1.89, 14.46], [5.31, 3.93, 15.56], [2.24, 0.15, 15.87], [0.8, 2.1, 15.87], [3.55, 2.63, 16.15], [6.76, 5.0, 16.64], [0.94, 0.69, 16.66], [3.69, 2.73, 17.77], [5.0, 3.7, 17.79], [1.08, 0.8, 18.28], [2.39, 3.28, 18.56], [3.83, 1.33, 18.56], [6.45, 4.77, 18.87], [2.08, 1.54, 19.97], [6.14, 3.03, 20.28], [4.7, 4.99, 20.28], [0.33, 0.24, 20.56], [3.53, 2.61, 21.06], [4.84, 3.58, 21.07], [0.47, 0.35, 22.18], [1.77, 1.31, 22.2], [4.94, 3.66, 22.71], [4.68, 0.89, 22.96], [2.22, 4.21, 22.96], [3.22, 2.38, 23.29], [5.96, 4.41, 24.36], [2.9, 0.62, 24.6], [1.44, 2.59, 24.61], [4.14, 3.06, 25.22], [0.31, 0.23, 25.36], [1.63, 1.2, 25.42], [4.44, 3.29, 26.82], [5.76, 4.26, 26.57], [1.78, 1.31, 26.98], [3.37, 4.11, 27.77], [4.92, 2.02, 27.77], [0.11, 0.08, 27.48], [3.58, 2.65, 46.63], [3.28, 4.47, 46.84], [4.22, 5.16, 45.29], [2.49, 1.84, 45.26], [3.41, 2.52, 43.64], [5.26, 1.85, 43.66], [4.2, 5.15, 42.07], [2.49, 1.85, 42.07], [3.4, 2.52, 40.48], [5.25, 1.85, 40.48], [6.15, 2.52, 38.88], [2.49, 1.85, 38.88], [3.4, 2.52, 37.29], [3.3, 4.49, 37.29], [4.2, 5.15, 35.69], [2.49, 1.85, 35.69], [3.4, 2.52, 34.11], [5.25, 1.85, 34.11], [4.21, 5.15, 32.52], [2.48, 1.84, 32.56], [3.35, 2.48, 30.92], [5.21, 1.88, 30.92], [4.31, 5.18, 29.42], [2.34, 1.73, 29.52], [0.02, 0.01, 46.63], [5.23, 1.83, 46.84], [6.17, 2.53, 45.29], [6.05, 4.48, 45.26], [6.97, 5.16, 43.64], [3.31, 4.49, 43.66], [6.15, 2.52, 42.07], [6.06, 4.49, 42.07], [6.96, 5.15, 40.48], [3.3, 4.49, 40.48], [4.2, 5.15, 38.88], [6.06, 4.49, 38.88], [6.96, 5.15, 37.29], [5.25, 1.85, 37.29], [6.15, 2.52, 35.69], [6.06, 4.49, 35.69], [6.97, 5.16, 34.1], [3.3, 4.48, 34.11], [6.15, 2.52, 32.52], [6.08, 4.5, 32.5], [7.02, 5.19, 30.92], [3.32, 4.43, 30.92], [6.22, 2.61, 29.42], [6.16, 4.55, 29.26]], "relaxed_positions_A": [[4.5, 3.33, 7.09], [3.13, 4.77, 6.92], [5.48, 1.6, 6.92], [2.88, 2.13, 7.38], [6.06, 4.49, 7.74], [0.28, 0.2, 7.66], [2.95, 2.19, 8.96], [4.29, 3.17, 9.1], [0.4, 0.3, 9.34], [1.69, 2.77, 9.77], [3.14, 0.81, 9.77], [5.82, 4.31, 10.06], [1.39, 1.03, 11.13], [5.47, 2.54, 11.48], [4.03, 4.49, 11.48], [6.78, 5.02, 11.74], [2.86, 2.11, 12.23], [4.16, 3.08, 12.25], [6.92, 5.12, 13.35], [1.1, 0.81, 13.37], [4.3, 3.18, 13.86], [4.0, 0.39, 14.15], [1.55, 3.71, 14.15], [2.55, 1.89, 14.46], [5.31, 3.93, 15.56], [2.24, 0.15, 15.87], [0.8, 2.1, 15.87], [3.55, 2.63, 16.15], [6.76, 5.0, 16.64], [0.94, 0.69, 16.66], [3.69, 2.73, 17.77], [5.0, 3.7, 17.79], [1.08, 0.8, 18.28], [2.39, 3.28, 18.56], [3.83, 1.33, 18.56], [6.45, 4.77, 18.87], [2.08, 1.54, 19.97], [6.14, 3.03, 20.28], [4.7, 4.99, 20.28], [0.33, 0.24, 20.56], [3.53, 2.61, 21.06], [4.84, 3.58, 21.07], [0.47, 0.35, 22.18], [1.77, 1.31, 22.2], [4.95, 3.66, 22.71], [4.67, 0.89, 22.96], [2.22, 4.21, 22.96], [3.22, 2.38, 23.3], [5.96, 4.41, 24.36], [2.89, 0.61, 24.6], [1.43, 2.58, 24.6], [4.14, 3.06, 25.22], [0.31, 0.23, 25.35], [1.62, 1.2, 25.41], [4.45, 3.29, 26.82], [5.76, 4.26, 26.55], [1.77, 1.31, 26.97], [3.38, 4.12, 27.76], [4.93, 2.02, 27.76], [0.11, 0.08, 27.48], [3.58, 2.64, 46.63], [3.29, 4.47, 46.85], [4.22, 5.16, 45.3], [2.49, 1.84, 45.26], [3.41, 2.52, 43.64], [5.26, 1.85, 43.67], [4.21, 5.15, 42.07], [2.5, 1.85, 42.07], [3.4, 2.52, 40.48], [5.25, 1.85, 40.48], [6.16, 2.52, 38.89], [2.5, 1.85, 38.89], [3.4, 2.52, 37.29], [3.3, 4.48, 37.29], [4.21, 5.15, 35.7], [2.5, 1.85, 35.7], [3.4, 2.51, 34.12], [5.25, 1.85, 34.11], [4.22, 5.15, 32.52], [2.48, 1.83, 32.56], [3.35, 2.48, 30.93], [5.22, 1.88, 30.92], [4.32, 5.2, 29.42], [2.36, 1.75, 29.49], [0.02, 0.01, 46.63], [5.24, 1.83, 46.85], [6.17, 2.52, 45.3], [6.05, 4.48, 45.26], [6.97, 5.16, 43.64], [3.31, 4.49, 43.67], [6.16, 2.52, 42.07], [6.06, 4.48, 42.07], [6.96, 5.15, 40.48], [3.3, 4.48, 40.48], [4.21, 5.15, 38.89], [6.06, 4.48, 38.89], [6.96, 5.15, 37.29], [5.25, 1.85, 37.29], [6.16, 2.52, 35.7], [6.06, 4.48, 35.7], [6.97, 5.16, 34.11], [3.31, 4.48, 34.11], [6.16, 2.53, 32.52], [6.08, 4.5, 32.5], [7.03, 5.2, 30.93], [3.33, 4.44, 30.92], [6.23, 2.61, 29.42], [6.17, 4.56, 29.26]], "largest_force_eV_per_A": 0.022}, "run_times": ["structure search with the learned potential PET-MAD and D3 (108 atoms): 316 s on 16 vCPUs (AMD EPYC).", "r²SCAN+rVV10 potentials and edges of a bulk crystal in our DFT code, 2 runs (2 to 12 atoms): 6 to 7 s each on 16 vCPUs (AMD EPYC).", "HSE06 band edges of a bulk crystal in our DFT code, 2 runs (2 to 12 atoms): 4 to 29 s each on 16 vCPUs (AMD EPYC, Intel Xeon).", "r²SCAN+rVV10 relaxation of a slab in our DFT code, 3 runs (48 to 108 atoms): 28 to 499 s each on 16 vCPUs (AMD EPYC, Intel Xeon).", "r²SCAN+rVV10 single point of a slab in our DFT code, 3 runs (48 to 108 atoms): 17 to 157 s each on 16 vCPUs (AMD EPYC, Intel Xeon)."]}